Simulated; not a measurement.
{"property": "ideal tensile strength", "host": "Ru", "host_structure": "fcc", "load": "tension along [1 0 0]", "hydrostatic_pressure_GPa": 4, "series": ["The ideal strength of fcc Ru in tension along [1 0 0], by pressure"], "definition": "The crystal is stretched along [1 0 0], which is z, with its atoms and the other five stresses relaxed. The x axis is along [0 1 0]. The pressure, which is negative in tension, is applied first and kept. Strains are from that state, and stresses are beyond it. The ideal strength is the first peak of the true stress against the engineering strain, along a path that keeps the cell's periodicity and the symmetry that the load leaves. It is an upper bound for a crystal with no defects, and real ones usually fail far below it.", "method": "r²SCAN, PBEsol and RPBE each relaxed the crystal and followed its own path, in VASP 6.6.1 (a patched build), in a cell of 1 atom with 19,683 k-points and Methfessel–Paxton smearing of 0.16 eV. All values are from plane waves to 600 eV and the PAW dataset Ru_sv_GW. Stresses were corrected for the basis's Pulay stress. An optimiser of ours relaxed whatever the load's symmetry leaves free, until what was left should change the stress by about 1% or 0.02 GPa, though a point, even the peak, can be some 6% high where the crystal is about to give way. The highest point was then nudged, within that symmetry, and relaxed again more tightly. A fall of under 2% or 0.12 GPa isn't counted as a peak. The peak is the highest calculated point, so its strain can be off by half a step, and its stress can be about 2% low. The runs had no spin, and at the highest stress a start from parallel moments found no lower state. r²SCAN's path was tested near its highest stress, and further back if it was unstable there. The test took the phonons by finite displacements (Phonopy), at the 32 wavevectors of a supercell of 32 atoms with 216 k-points, and long waves in every direction from the elastic constants under that stress. It misses instabilities at other wavevectors, and any that has healed by that strain. Wavevectors are in the conventional cell's reciprocal vectors. There is no spin–orbit coupling, zero-point motion or temperature.", "known_errors": "Values of this sort haven't been checked against measurements. In a sample of cases, a finer k-mesh with less smearing moved most peaks by under 1%, but several metals' by up to 7%. Where a curve pauses, the mesh can also decide whether that pause counts as the first peak, and so change the value severalfold. Single points in a second code, our DFT code, on the same structures gave most peak stresses within 2%, and all over 1 GPa within 6%. A metal's first slope is less certain than its peak. ", "peak_stress_GPa": {"r2SCAN": 51.8, "PBEsol": 54.2, "RPBE": 46.7}, "agreement": "The methods span 7.5 GPa, or 15% of their mean size.", "strain_at_the_peak_percent": {"r2SCAN": 22.5, "PBEsol": 22.5, "RPBE": 22.5}, "how_the_path_ends": {"r2SCAN, PBEsol and RPBE": "The stress passes through a smooth peak."}, "earlier_instability": "In r²SCAN the path becomes unstable at about 7.3% strain and 24.6 GPa, which is 47% of its highest stress, by a soft phonon at q = (0, 1, 0). Beyond that the crystal would leave this path. It may fail there, or turn into a less symmetric form that carries more, which wasn't followed.", "unstrained_crystal": {"space_group": "Fm-3m (225)", "conventional_cell_to_which_the_indices_refer": {"r2SCAN": {"a_ang": 3.77}, "PBEsol": {"a_ang": 3.755}, "RPBE": {"a_ang": 3.812}}, "structure_r2SCAN": {"cell_ang": [[1.885, 1.885, 0.0], [0.0, 1.885, 1.885], [1.885, 0.0, 1.885]], "atoms_ang": ["Ru 0.000 0.000 0.000"]}}, "path_r2SCAN": {"columns": ["strain_percent", "stress_GPa", "enthalpy_meV_per_atom", "volume_change_percent", "strain_along_x_percent", "strain_along_y_percent", "the_Ru–Ru_bond_that_stretches_most_ang"], "rows": ["0.0 | 0.01 | 0.0 | 0.0 | 0.0 | 0.0 | 2.666", "1.0 | 3.47 | 1.4 | 0.3 | -0.3 | -0.3 | 2.675", "2.5 | 8.43 | 8.7 | 0.9 | -0.8 | -0.8 | 2.689", "5.0 | 17.1 | 34.5 | 1.9 | -1.5 | -1.5 | 2.714", "7.5 | 25.4 | 77.4 | 3.0 | -2.1 | -2.1 | 2.741", "10.0 | 32.6 | 135.2 | 4.3 | -2.6 | -2.6 | 2.769", "12.5 | 39.2 | 206.0 | 5.5 | -3.1 | -3.1 | 2.798", "15.0 | 44.5 | 287.8 | 6.9 | -3.6 | -3.6 | 2.829", "17.5 | 48.4 | 377.6 | 8.2 | -4.1 | -4.1 | 2.859", "20.0 | 50.8 | 472.6 | 9.4 | -4.5 | -4.5 | 2.891", "22.5 | 51.8 | 569.9 | 10.5 | -5.0 | -5.0 | 2.922", "25.0 | 51.7 | 667.1 | 11.6 | -5.5 | -5.5 | 2.954", "27.5 | 51.4 | 762.6 | 12.8 | -5.9 | -5.9 | 2.987", "30.0 | 50.9 | 856.9 | 14.0 | -6.4 | -6.4 | 3.02", "32.5 | 49.2 | 948.3 | 15.1 | -6.8 | -6.8 | 3.054"]}, "tests_of_stability_r2SCAN": {"columns": ["strain_percent", "lowest_phonon", "stiffness_of_the_softest_long_wave_GPa"], "rows": ["5.0 | 2.60 THz at q = (0, 1, 0) | 126.3", "7.5 | 0.85i THz at q = (0, 1, 0) | 126.7", "12.5 | 3.07i THz at q = (0, 1, 0) | 117.1", "20.0 | 4.27i THz at q = (0, 1, 0) | 45.3"]}, "path_PBEsol_strain_percent_and_stress_GPa": "0.0 0.04; 1.0 3.53; 2.5 8.72; 5.0 17.8; 7.5 26.4; 10.0 34.0; 12.5 40.7; 15.0 46.3; 17.5 50.4; 20.0 53.1; 22.5 54.2; 25.0 54.2; 27.5 54.1; 30.0 53.8; 32.5 52.3", "path_RPBE_strain_percent_and_stress_GPa": "0.0 0.01; 1.0 3.15; 2.5 7.73; 5.0 15.6; 7.5 23.1; 10.0 29.6; 12.5 35.4; 15.0 40.2; 17.5 43.6; 20.0 45.8; 22.5 46.7; 25.0 46.5; 27.5 46.3; 30.0 45.9; 32.5 44.5", "at_the_highest_stress_r2SCAN": {"space_group": "I4/mmm (139)", "stresses_xx_yy_zz_yz_xz_xy_GPa_tension_positive": [-0.01, -0.01, 51.8, 0.0, 0.0, 0.0], "bonds_in_the_cell_with_their_lengths_unstrained_and_here_ang": ["4 Ru–Ru: 2.67 to 2.92", "2 Ru–Ru: 2.67 to 2.53"], "structure": {"cell_ang": [[1.791, 1.791, 0.0], [0.0, 1.791, 2.309], [1.791, 0.0, 2.309]], "atoms_ang": ["Ru 0.000 0.000 0.000"]}}, "run_times": ["r²SCAN relaxation of the crystal, in VASP, 2 runs (1 atoms): 56 to 188 s each on 16 vCPUs (AMD EPYC, Intel Xeon).", "r²SCAN relaxations along the path, in VASP (1 atoms): 801 s on 16 vCPUs (Intel Xeon).", "r²SCAN single point at the peak, and a trial of moments, in VASP (1 atoms): 181 s on 16 vCPUs (AMD EPYC).", "r²SCAN phonons and stiffness of the unstrained crystal, in VASP (32 atoms): 2,394 s on 32 vCPUs (AMD EPYC).", "r²SCAN phonons and stiffness of the strained crystal, in VASP, 4 runs (32 atoms): 2,266 to 2,974 s each on 32 vCPUs (AMD EPYC, Intel Xeon).", "PBEsol relaxation of the crystal, in VASP (1 atoms): 32 s on 16 vCPUs (AMD EPYC).", "PBEsol relaxations along the path, in VASP (1 atoms): 398 s on 16 vCPUs (Intel Xeon).", "RPBE relaxation of the crystal, in VASP (1 atoms): 29 s on 16 vCPUs (AMD EPYC).", "RPBE relaxations along the path, in VASP (1 atoms): 405 s on 16 vCPUs (AMD EPYC)."]}